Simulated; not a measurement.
{"material": "Fm-3m CaF₂(111) on Cmcm BaPdS₂(010)", "family": "junctions of semiconductors and insulators", "design": {"substrate": "BaPdS2", "film": "CaF2", "fit": 1}, "method": "One abrupt interface between two stoichiometric slabs in vacuum, at 0 K, with the film strained to the substrate. Indices are on the axes of each space group's standard setting. Each crystal was relaxed beforehand in r²SCAN+rVV10 in VASP. The learned potential PET-MAD ranked its faces and endings, and with D3 chose the arrangement, and but for magnetic metals and some other magnets set the film's thinning and inner displacements and each slab's far face, which DFT holds as they are. r²SCAN+rVV10 in our DFT code (PAW, 480 eV, dipole correction) relaxed up to 6 Å on each side of the interface, and the same atoms of each slab alone, for up to three pairs of endings. The values are those of the pair with the highest work of separation less the cost of its two cuts, which is the potential's less what the bare slabs gain in DFT. Band edges are those of the unstrained bulk crystals in HSE06, plus any spin–orbit shift from r²SCAN in VASP, lined up by the atoms' potentials in each slab's middle, and followed to the interface along any field there.", "check_against_measurements": {"summary": "The valence offsets were compared with published measurements on 103 pairs, whatever face was measured, and the conduction offsets on 40, many of them derived from measured gaps. They were 0.91 and 0.93 eV off (root mean square). Half of the valence offsets were within 0.38 eV, but 19 missed by over 1 eV, and the worst by 3.9 eV. Sorted afterwards, those with a face that is said to be made neutral by a partly filled plane, or with a warning of a field, did no better than predicting no change, and those with a gap of over 6 eV were about 1.2 eV off. The work and the dipole are unchecked. About a fifth of the library was added after this comparison: most of its magnets, ordered alloys and semimetals, every crystal of over 24 atoms, and those with Pr, Nd or a noble gas.", "properties": {"valence offset": {"bar": "missed, with a mean error in a change of 0.92 eV, against a bar of 0.35 and 1.76 for predicting no change", "least_change_taken_as_resolved": "0.95 eV"}, "conduction offset": {"bar": "missed, with a mean error in a change of 0.70 eV, against a bar of 0.35 and 1.42 for predicting no change", "least_change_taken_as_resolved": "0.95 eV"}}}, "known_limit": "Our DFT code often warns that a k-mesh, which is shifted off Γ, lacks the crystal's symmetry. For 107 bulk crystals with that warning, the HSE06 gaps were within 0.1 eV of VASP's. Its effect on the slabs is untested.", "warnings": ["Nothing tests how far the two crystals would react in time, or whether this interface could be grown. Other faces, endings or oxygen contents can give very different values."], "substrate": {"formula": "BaPdS2", "space_group": "Cmcm", "lattice_lengths_A": [6.777, 10.667, 5.605], "face": "(010)", "cells_in_the_ending": 1, "outer_planes_before_relaxing": "Ba, S₂ at 0.6 Å, Pd₂ at 1.6 Å, S₂ at 2.6 Å", "on_the_relaxed_bare_face": "each element's outermost atom lies at a depth of 0.0 Å for Ba, 0.4 Å for S and 1.4 Å for Pd", "hse06_gap_eV": 1.2, "r2scan_rvv10_gap_without_spin_orbit_coupling_eV": 0.33, "spin_orbit_coupling_included": true, "bare_ionisation_energy_eV": 4.15, "bare_electron_affinity_eV": 2.95}, "film": {"formula": "CaF2", "space_group": "Fm-3m", "lattice_lengths_A": [5.427, 5.427, 5.427], "face": "(111)", "cells_in_the_ending": 1, "outer_planes_before_relaxing": "F, Ca at 0.8 Å, F at 1.6 Å", "on_the_relaxed_bare_face": "each element's outermost atom lies at a depth of 0.0 Å for F and 0.8 Å for Ca", "note": "The lattice lengths are the unstrained crystal's, and the bare levels the strained film's.", "hse06_gap_eV": 9.49, "r2scan_rvv10_gap_without_spin_orbit_coupling_eV": 7.94, "spin_orbit_coupling_included": false, "bare_ionisation_energy_eV": 9.7, "bare_electron_affinity_eV": 0.21}, "fit": "6 cells of CaF₂(111) on 2 of BaPdS₂(010), with [1-21] along [100], in 76.0 Å² and 188 atoms; the film is strained by +2.0% and −2.6% in the plane and +0.5% along its normal", "values": {"valence_offset_eV": -5.23, "conduction_offset_eV": 3.06, "work_of_separation_J_per_m2": 0.41, "shortest_distance_across_A": 2.54, "interface_dipole_eV": 0.31, "alignment": "straddling (type I), with the lower conduction edge in BaPdS₂ and the higher valence edge in BaPdS₂"}, "standard_errors": {}, "definitions": {"valence_offset_eV": "The film's valence edge less the substrate's.", "conduction_offset_eV": "The film's conduction edge less the substrate's.", "work_of_separation_J_per_m2": "The energy to part the interface into two relaxed slabs, with the film still strained.", "shortest_distance_across_A": "The shortest distance between an atom of the substrate and one of the film.", "interface_dipole_eV": "How far joining raises the film's levels against the substrate's, from where a common vacuum level puts them."}, "search": ["the learned potential PET-MAD, with D3's dispersion, relaxed 32 placings, and has a work of separation of 0.60 J/m² for this one", "BaPdS₂ ends, before relaxing and in one cell of its face, in Ba, S₂ at 0.6 Å, Pd₂ at 1.6 Å, S₂ at 2.6 Å", "CaF₂ ends, before relaxing and in one cell of its face, in F, Ca at 0.8 Å, F at 1.6 Å"], "other_endings": [], "bonding": "shortest distance across 2.54 Å (F–Ba, the film's atom first); contacts within 1.17 times their covalent radii and 0.7 Å of both atoms' shortest: F–Ba 3.9 per nm² at 2.54–2.81 Å", "structure": {"cell_A": [[0.0, 6.777, 0.0], [-11.21, 0.0, 0.0], [0.0, 0.0, 57.6]], "symbols": "Ba S S Pd Pd S S Ba Ba S S Pd Pd S S Ba Ba S S Pd Pd S S Ba Ba S S Pd Pd S S Ba Ba S S Pd Pd S S Ba Ba S S Pd Pd S S Ba Ba S S Pd Pd S S Ba Ba S S Pd Pd S S Ba Ba S S Pd Pd S S Ba Ba S S Pd Pd S S Ba F Ca F F Ca F F Ca F F Ca F F Ca F F Ca F F Ca F F Ca F F Ca F F Ca F F Ca F F Ca F F Ca F F Ca F F Ca F F Ca F F Ca F F Ca F F Ca F F Ca F F Ca F F Ca F F Ca F F Ca F F Ca F F Ca F F Ca F F Ca F F Ca F F Ca F F Ca F F Ca F F Ca F F Ca F F Ca F F Ca F", "substrate_atoms": 80, "positions_from_the_learned_potential_A": [[-4.21, 3.39, 6.77], [-1.4, 1.62, 7.1], [-1.4, 5.17, 7.11], [-2.8, 0.01, 8.16], [-5.61, 0.01, 8.15], [-4.2, 5.17, 9.22], [-4.2, 1.62, 9.22], [-1.4, 3.39, 9.8], [-4.2, 0.0, 11.93], [-1.4, 5.0, 12.5], [-1.4, 1.78, 12.5], [-2.8, 3.39, 13.53], [-5.6, 3.39, 13.53], [-4.2, 1.78, 14.56], [-4.2, 5.0, 14.56], [-1.4, 0.0, 15.14], [-4.2, 3.39, 17.26], [-1.4, 1.61, 17.84], [-1.4, 5.17, 17.84], [-2.8, 0.0, 18.87], [-5.6, 0.0, 18.87], [-4.2, 5.17, 19.89], [-4.2, 1.61, 19.89], [-1.4, 3.39, 20.47], [-4.2, 0.0, 22.6], [-1.4, 5.0, 23.17], [-1.4, 1.78, 23.17], [-2.8, 3.39, 24.2], [-5.6, 3.39, 24.2], [-4.2, 1.78, 25.23], [-4.2, 5.0, 25.23], [-1.4, 0.0, 25.8], [-4.26, 3.35, 27.96], [-1.4, 1.59, 28.45], [-1.4, 5.14, 28.38], [-2.79, 6.74, 29.52], [-5.59, 0.01, 29.59], [-4.19, 5.15, 30.57], [-4.11, 1.54, 30.66], [-1.42, 3.41, 30.87], [-9.81, 3.39, 6.77], [-7.01, 1.62, 7.1], [-7.01, 5.17, 7.11], [-8.4, 0.01, 8.16], [-0.0, 0.01, 8.15], [-9.81, 5.17, 9.22], [-9.81, 1.62, 9.22], [-7.0, 3.39, 9.8], [-9.81, 0.0, 11.93], [-7.01, 5.0, 12.5], [-7.01, 1.78, 12.5], [-8.41, 3.39, 13.53], [0.0, 3.39, 13.53], [-9.81, 1.78, 14.56], [-9.81, 5.0, 14.56], [-7.01, 0.0, 15.14], [-9.81, 3.39, 17.26], [-7.01, 1.61, 17.84], [-7.01, 5.17, 17.84], [-8.41, 0.0, 18.87], [0.0, 0.0, 18.87], [-9.81, 5.17, 19.89], [-9.81, 1.61, 19.89], [-7.01, 3.39, 20.47], [-9.81, 0.0, 22.6], [-7.01, 5.0, 23.17], [-7.01, 1.78, 23.17], [-8.41, 3.39, 24.2], [0.0, 3.39, 24.2], [-9.81, 1.78, 25.23], [-9.81, 5.0, 25.23], [-7.01, 0.0, 25.8], [-9.75, 3.35, 27.96], [-7.01, 1.66, 28.6], [-7.01, 5.21, 28.51], [-8.42, 0.01, 29.6], [-0.01, 6.74, 29.52], [-9.82, 5.15, 30.57], [-9.89, 1.54, 30.67], [-7.0, 3.61, 31.18], [-6.97, 1.79, 50.83], [-8.84, 2.91, 50.01], [-6.97, 4.05, 49.21], [-8.84, 2.87, 47.67], [-6.98, 4.01, 46.88], [-6.98, 1.76, 46.08], [-6.98, 3.97, 44.52], [-6.98, 1.73, 43.72], [-8.84, 2.87, 42.93], [-6.98, 1.71, 41.37], [-8.84, 2.86, 40.57], [-6.98, 4.0, 39.78], [-8.85, 2.83, 38.18], [-6.97, 4.0, 37.47], [-6.97, 1.7, 36.67], [-6.98, 3.96, 35.17], [-6.97, 1.82, 34.44], [-8.64, 2.89, 33.32], [-10.71, 1.79, 50.83], [-1.37, 2.91, 50.01], [-10.71, 4.05, 49.21], [-1.37, 2.87, 47.67], [-10.72, 4.01, 46.88], [-10.71, 1.76, 46.08], [-10.71, 3.97, 44.52], [-10.71, 1.73, 43.72], [-1.37, 2.87, 42.93], [-10.71, 1.71, 41.37], [-1.37, 2.86, 40.57], [-10.71, 4.0, 39.78], [-1.37, 2.81, 38.15], [-10.7, 3.95, 37.44], [-10.65, 1.67, 36.55], [-10.7, 3.84, 35.0], [-10.66, 1.62, 34.2], [-1.37, 2.81, 33.35], [-8.84, 5.18, 50.83], [-10.71, 6.3, 50.01], [-8.84, 0.67, 49.21], [-10.71, 6.26, 47.67], [-8.85, 0.62, 46.88], [-8.84, 5.14, 46.08], [-8.84, 0.58, 44.52], [-8.84, 5.11, 43.72], [-10.71, 6.26, 42.93], [-8.84, 5.1, 41.37], [-10.71, 6.24, 40.57], [-8.84, 0.61, 39.78], [-10.72, 6.21, 38.19], [-8.85, 0.56, 37.46], [-8.88, 5.13, 36.58], [-8.73, 0.53, 34.93], [-8.88, 5.07, 34.25], [-10.77, 6.17, 33.58], [-3.24, 1.79, 50.83], [-5.11, 2.91, 50.01], [-3.24, 4.05, 49.21], [-5.11, 2.87, 47.67], [-3.24, 4.01, 46.88], [-3.24, 1.76, 46.08], [-3.24, 3.97, 44.52], [-3.24, 1.73, 43.72], [-5.11, 2.87, 42.93], [-3.24, 1.71, 41.37], [-5.11, 2.86, 40.57], [-3.24, 4.0, 39.78], [-5.1, 2.83, 38.19], [-3.25, 3.95, 37.43], [-3.3, 1.67, 36.55], [-3.25, 3.84, 35.0], [-3.29, 1.61, 34.21], [-5.31, 2.9, 33.32], [-1.37, 5.18, 50.83], [-3.24, 6.3, 50.01], [-1.37, 0.67, 49.21], [-3.24, 6.26, 47.67], [-1.37, 0.62, 46.88], [-1.37, 5.14, 46.08], [-1.37, 0.58, 44.52], [-1.37, 5.11, 43.72], [-3.24, 6.26, 42.93], [-1.37, 5.1, 41.37], [-3.24, 6.24, 40.57], [-1.37, 0.61, 39.78], [-3.23, 6.21, 38.19], [-1.37, 0.59, 37.43], [-1.37, 5.09, 36.63], [-1.37, 0.62, 35.06], [-1.37, 5.11, 34.41], [-3.17, 6.17, 33.57], [-5.1, 5.18, 50.83], [-6.97, 6.3, 50.01], [-5.1, 0.67, 49.21], [-6.98, 6.26, 47.67], [-5.11, 0.62, 46.88], [-5.11, 5.14, 46.08], [-5.11, 0.58, 44.52], [-5.11, 5.11, 43.72], [-6.98, 6.26, 42.93], [-5.11, 5.1, 41.37], [-6.98, 6.24, 40.57], [-5.11, 0.61, 39.78], [-6.97, 6.2, 38.19], [-5.1, 0.56, 37.46], [-5.07, 5.13, 36.58], [-5.22, 0.52, 34.92], [-5.07, 5.07, 34.24], [-6.98, 5.57, 33.05]], "relaxed_positions_A": [[-4.21, 3.39, 6.77], [-1.4, 1.62, 7.1], [-1.4, 5.17, 7.11], [-2.8, 0.01, 8.16], [-5.61, 0.01, 8.15], [-4.2, 5.17, 9.22], [-4.2, 1.62, 9.22], [-1.4, 3.39, 9.8], [-4.2, 0.0, 11.93], [-1.4, 5.0, 12.5], [-1.4, 1.78, 12.5], [-2.8, 3.39, 13.53], [-5.6, 3.39, 13.53], [-4.2, 1.78, 14.56], [-4.2, 5.0, 14.56], [-1.4, 0.0, 15.14], [-4.2, 3.39, 17.26], [-1.4, 1.61, 17.84], [-1.4, 5.17, 17.84], [-2.8, 0.0, 18.87], [-5.6, 0.0, 18.87], [-4.2, 5.17, 19.89], [-4.2, 1.61, 19.89], [-1.4, 3.39, 20.47], [-4.2, 0.0, 22.6], [-1.4, 5.0, 23.17], [-1.4, 1.78, 23.17], [-2.8, 3.39, 24.2], [-5.6, 3.39, 24.2], [-4.2, 1.78, 25.23], [-4.2, 5.0, 25.23], [-1.4, 0.0, 25.8], [-4.24, 3.36, 27.96], [-1.4, 1.51, 28.47], [-1.4, 5.12, 28.37], [-2.79, 6.69, 29.54], [-5.59, 0.03, 29.65], [-4.23, 5.13, 30.62], [-4.05, 1.52, 30.69], [-1.4, 3.38, 30.79], [-9.81, 3.39, 6.77], [-7.01, 1.62, 7.1], [-7.01, 5.17, 7.11], [-8.4, 0.01, 8.16], [-0.0, 0.01, 8.15], [-9.81, 5.17, 9.22], [-9.81, 1.62, 9.22], [-7.0, 3.39, 9.8], [-9.81, 0.0, 11.93], [-7.01, 5.0, 12.5], [-7.01, 1.78, 12.5], [-8.41, 3.39, 13.53], [0.0, 3.39, 13.53], [-9.81, 1.78, 14.56], [-9.81, 5.0, 14.56], [-7.01, 0.0, 15.14], [-9.81, 3.39, 17.26], [-7.01, 1.61, 17.84], [-7.01, 5.17, 17.84], [-8.41, 0.0, 18.87], [0.0, 0.0, 18.87], [-9.81, 5.17, 19.89], [-9.81, 1.61, 19.89], [-7.01, 3.39, 20.47], [-9.81, 0.0, 22.6], [-7.01, 5.0, 23.17], [-7.01, 1.78, 23.17], [-8.41, 3.39, 24.2], [0.0, 3.39, 24.2], [-9.81, 1.78, 25.23], [-9.81, 5.0, 25.23], [-7.01, 0.0, 25.8], [-9.77, 3.36, 27.96], [-7.0, 1.65, 28.62], [-7.0, 5.26, 28.55], [-8.42, 0.03, 29.65], [-0.01, 6.69, 29.55], [-9.77, 5.13, 30.62], [-9.96, 1.52, 30.7], [-6.99, 3.53, 31.07], [-6.98, 1.81, 50.65], [-8.85, 2.93, 49.83], [-6.98, 4.07, 49.03], [-8.85, 2.89, 47.49], [-6.98, 4.03, 46.7], [-6.98, 1.78, 45.9], [-6.98, 3.99, 44.34], [-6.98, 1.75, 43.54], [-8.85, 2.89, 42.75], [-6.98, 1.73, 41.19], [-8.85, 2.88, 40.39], [-6.98, 4.02, 39.6], [-8.85, 2.85, 38.05], [-6.98, 4.0, 37.26], [-6.98, 1.71, 36.52], [-6.98, 3.93, 34.99], [-6.98, 1.69, 34.25], [-8.64, 2.91, 33.24], [-10.71, 1.81, 50.65], [-1.37, 2.93, 49.83], [-10.71, 4.07, 49.03], [-1.38, 2.89, 47.49], [-10.72, 4.03, 46.7], [-10.72, 1.78, 45.9], [-10.72, 3.99, 44.34], [-10.72, 1.75, 43.54], [-1.38, 2.89, 42.75], [-10.72, 1.73, 41.19], [-1.38, 2.88, 40.39], [-10.72, 4.02, 39.6], [-1.38, 2.84, 38.03], [-10.7, 3.96, 37.24], [-10.68, 1.71, 36.45], [-10.7, 3.86, 34.89], [-10.66, 1.66, 34.01], [-1.38, 2.87, 33.29], [-8.85, 5.2, 50.65], [-10.72, 6.32, 49.83], [-8.84, 0.69, 49.03], [-10.72, 6.28, 47.49], [-8.85, 0.64, 46.7], [-8.85, 5.17, 45.9], [-8.85, 0.6, 44.34], [-8.85, 5.13, 43.54], [-10.72, 6.28, 42.75], [-8.85, 5.12, 41.19], [-10.72, 6.26, 40.39], [-8.85, 0.63, 39.6], [-10.73, 6.22, 38.04], [-8.86, 0.58, 37.26], [-8.87, 5.14, 36.44], [-8.81, 0.58, 34.9], [-8.88, 5.11, 34.1], [-10.78, 6.21, 33.55], [-3.24, 1.81, 50.65], [-5.11, 2.93, 49.83], [-3.24, 4.07, 49.03], [-5.11, 2.89, 47.49], [-3.25, 4.03, 46.7], [-3.24, 1.78, 45.9], [-3.24, 3.99, 44.34], [-3.24, 1.75, 43.54], [-5.11, 2.89, 42.75], [-3.24, 1.73, 41.19], [-5.11, 2.88, 40.39], [-3.24, 4.02, 39.6], [-5.12, 2.85, 38.05], [-3.26, 3.96, 37.24], [-3.28, 1.71, 36.45], [-3.27, 3.86, 34.89], [-3.3, 1.66, 34.02], [-5.32, 2.91, 33.25], [-1.37, 5.2, 50.65], [-3.24, 6.32, 49.83], [-1.37, 0.69, 49.03], [-3.24, 6.28, 47.49], [-1.38, 0.64, 46.7], [-1.38, 5.17, 45.9], [-1.38, 0.6, 44.34], [-1.38, 5.13, 43.54], [-3.24, 6.28, 42.75], [-1.38, 5.12, 41.19], [-3.24, 6.26, 40.39], [-1.38, 0.63, 39.6], [-3.24, 6.22, 38.04], [-1.38, 0.62, 37.24], [-1.38, 5.12, 36.49], [-1.38, 0.68, 34.92], [-1.38, 5.13, 34.26], [-3.18, 6.2, 33.54], [-5.11, 5.2, 50.65], [-6.98, 6.32, 49.83], [-5.11, 0.69, 49.03], [-6.98, 6.28, 47.49], [-5.12, 0.64, 46.7], [-5.11, 5.17, 45.9], [-5.11, 0.6, 44.34], [-5.11, 5.13, 43.54], [-6.98, 6.28, 42.75], [-5.11, 5.12, 41.19], [-6.98, 6.26, 40.39], [-5.11, 0.63, 39.6], [-6.98, 6.22, 38.05], [-5.1, 0.58, 37.26], [-5.09, 5.14, 36.44], [-5.15, 0.57, 34.9], [-5.08, 5.11, 34.09], [-6.98, 6.03, 33.25]], "largest_force_eV_per_A": 0.062}, "run_times": ["structure search with the learned potential PET-MAD and D3 (188 atoms): 347 s on 16 vCPUs (AMD EPYC).", "r²SCAN+rVV10 potentials and edges of a bulk crystal in our DFT code, 2 runs (3 to 8 atoms): 9 s each on 16 vCPUs (Intel Xeon).", "HSE06 band edges of a bulk crystal in our DFT code, 2 runs (3 to 8 atoms): 5 to 12 s each on 16 vCPUs (AMD EPYC, Intel Xeon).", "r²SCAN+rVV10 relaxation of a slab in our DFT code, 3 runs (80 to 188 atoms): 82 to 1,603 s each on 16 vCPUs (AMD EPYC).", "r²SCAN+rVV10 single point of a slab in our DFT code, 3 runs (80 to 188 atoms): 42 to 242 s each on 16 vCPUs (AMD EPYC)."]}